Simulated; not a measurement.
{"series": "OH replaced by X (5.2 per nm²), on a rearranged form of amorphous InGaZnO₄ with OH", "what_changes": "the halogen X", "about": "These values are gathered from the members' own records, and the series may have further members that aren't given here. A pair of members is compared in the methods that have both. The methods disagree on it if two put it in opposite orders, each by more than any stated margin, and it's otherwise too close to tell if one is within that margin. Signs are counted likewise. A percentage is null where the mean size is within the margin. Agreement between methods doesn't show that they're right.", "quantities": [{"quantity": "the mean energy of OH(surface) + HX(g) → X(surface) + H₂O(g), in eV", "methods_and_checks": ["r²SCAN+rVV10, on the lowest structures that a search on learned potentials and DFT's relaxations found. A mean or a change counts from the starting surface. RPBE, rev-vdW-DF2 and HSE06 are single points on the r²SCAN+rVV10 structures and lattice, and of those only rev-vdW-DF2 has dispersion. The cell keeps the untreated lattice, so a modified layer can be strained. Energies have no zero-point, thermal or spin–orbit terms, and none is a barrier. These values haven't been checked against measurements. The starting surface is a rearranged form, which a search with nothing added found below the surface as it was first made."], "members": [{"member": "F", "note": "The added atoms lie on the surface, and break none of its back bonds.", "r²SCAN+rVV10": -0.19, "RPBE": -0.27, "rev-vdW-DF2": -0.15, "HSE06": -0.22}, {"member": "Cl", "note": "Back bonds broken in the cell, besides those of the atoms that were exchanged: 4. Added atoms that lie beneath a neighbour: 0. New bonds among the surface's own atoms: 2 Ga–O, 2 In–O and 1 Zn–O. These changes count from the rearranged start. Of the back bonds of the surface as it was first made it breaks fewer (none), so some may only undo that rearrangement.", "r²SCAN+rVV10": -0.52, "RPBE": -0.45, "rev-vdW-DF2": -0.48, "HSE06": -0.52}, {"member": "Br", "note": "Back bonds broken in the cell, besides those of the atoms that were exchanged: 6. Added atoms that lie beneath a neighbour: 0. New bonds among the surface's own atoms: 3 Ga–O, 2 In–O and 1 Zn–O. These changes count from the rearranged start. Of the back bonds of the surface as it was first made it breaks fewer (1), so some may only undo that rearrangement.", "r²SCAN+rVV10": -0.66, "RPBE": -0.53, "rev-vdW-DF2": -0.61, "HSE06": -0.63}], "agreement": {"margin": 0.03, "all methods": {"on_each_member's_sign": {"agree": 3, "disagree": 0}, "on_each_pair's_order": {"agree": 3, "disagree": 0}}, "RPBE against r²SCAN+rVV10": {"on_each_member's_sign": {"agree": 3, "disagree": 0}, "on_each_pair's_order": {"agree": 3, "disagree": 0}, "mean_difference": 0.04, "mean_absolute_difference_as_percent_of_the_mean_size": 20.4, "mean_absolute_difference_in_changes_between_members_as_percent_of_their_mean_size": 44.7}, "rev-vdW-DF2 against r²SCAN+rVV10": {"on_each_member's_sign": {"agree": 3, "disagree": 0}, "on_each_pair's_order": {"agree": 3, "disagree": 0}, "mean_difference": 0.0433, "mean_absolute_difference_as_percent_of_the_mean_size": 9.5, "mean_absolute_difference_in_changes_between_members_as_percent_of_their_mean_size": 2.1}, "HSE06 against r²SCAN+rVV10": {"on_each_member's_sign": {"agree": 3, "disagree": 0}, "on_each_pair's_order": {"agree": 3, "disagree": 0}, "mean_difference": 0.0, "mean_absolute_difference_as_percent_of_the_mean_size": 4.4, "mean_absolute_difference_in_changes_between_members_as_percent_of_their_mean_size": 12.8}}}, {"quantity": "the rise of the vacuum level over the slab's inside, in eV", "methods_and_checks": [{"for": ["F"], "about": "r²SCAN+rVV10, on the lowest structures that a search on learned potentials and DFT's relaxations found. A mean or a change counts from the starting surface. RPBE, rev-vdW-DF2 and HSE06 are single points on the r²SCAN+rVV10 structures and lattice, and of those only rev-vdW-DF2 has dispersion. The cell keeps the untreated lattice, so a modified layer can be strained. Energies have no zero-point, thermal or spin–orbit terms, and none is a barrier. These values haven't been checked against measurements. The starting surface is a rearranged form, which a search with nothing added found below the surface as it was first made."}, {"for": ["Cl", "Br"], "about": "r²SCAN+rVV10, on the lowest structures that a search on learned potentials and DFT's relaxations found. A mean or a change counts from the starting surface. RPBE, rev-vdW-DF2 and HSE06 are single points on the r²SCAN+rVV10 structures and lattice, and of those only rev-vdW-DF2 has dispersion. The cell keeps the untreated lattice, so a modified layer can be strained. Energies have no zero-point, thermal or spin–orbit terms, and none is a barrier. These values haven't been checked against measurements. The starting surface is a rearranged form, which a search with nothing added found below the surface as it was first made. A rebuilt layer's shift of levels depends on the structure that its search ended in, which all the methods share. In 76 such layers a second search moved it by a mean 22% (0.24 eV) in r²SCAN+rVV10, and by up to 2 eV, with a change of sign. It moved 78 plain overlayers' shifts by a mean 4%, and seven of those by 0.05 to 0.5 eV."}], "members": [{"member": "F", "r²SCAN+rVV10": 1.41, "RPBE": 1.36, "rev-vdW-DF2": 1.39, "HSE06": 1.44}, {"member": "Cl", "r²SCAN+rVV10": 1.04, "RPBE": 1.04, "rev-vdW-DF2": 1.0, "HSE06": 1.04}, {"member": "Br", "r²SCAN+rVV10": 0.98, "RPBE": 0.96, "rev-vdW-DF2": 0.92, "HSE06": 0.98}], "agreement": {"margin": 0.03, "all methods": {"on_each_member's_sign": {"agree": 3, "disagree": 0}, "on_each_pair's_order": {"agree": 3, "disagree": 0}}, "RPBE against r²SCAN+rVV10": {"on_each_member's_sign": {"agree": 3, "disagree": 0}, "on_each_pair's_order": {"agree": 3, "disagree": 0}, "mean_difference": -0.0233, "mean_absolute_difference_as_percent_of_the_mean_size": 2.0, "mean_absolute_difference_in_changes_between_members_as_percent_of_their_mean_size": 11.6}, "rev-vdW-DF2 against r²SCAN+rVV10": {"on_each_member's_sign": {"agree": 3, "disagree": 0}, "on_each_pair's_order": {"agree": 3, "disagree": 0}, "mean_difference": -0.04, "mean_absolute_difference_as_percent_of_the_mean_size": 3.5, "mean_absolute_difference_in_changes_between_members_as_percent_of_their_mean_size": 9.3}, "HSE06 against r²SCAN+rVV10": {"on_each_member's_sign": {"agree": 3, "disagree": 0}, "on_each_pair's_order": {"agree": 3, "disagree": 0}, "mean_difference": 0.01, "mean_absolute_difference_as_percent_of_the_mean_size": 0.9, "mean_absolute_difference_in_changes_between_members_as_percent_of_their_mean_size": 7.0}}}, {"quantity": "the energy to take off InX₃(g), in eV", "methods_and_checks": ["r²SCAN+rVV10. Each value is one local removal from the lowest structure that a search found, with ligands from within 5 Å. What stays behind was only relaxed, so a value is an upper bound, and can jump by several eV between members with the atom that was within reach and how well its hole heals. All the methods share those structures, so their agreement doesn't make such a jump a trend in etching. None has been checked against a measurement. RPBE, rev-vdW-DF2 and HSE06 are single points on the r²SCAN+rVV10 structures and lattice, and of those only rev-vdW-DF2 has dispersion. The cell keeps the untreated lattice, so a modified layer can be strained. Energies have no zero-point, thermal or spin–orbit terms, and none is a barrier."], "members": [{"member": "F", "note": "Bonds cut: 3 In–O, 2 Ga–F and 1 Zn–F. It had 3 of its 3 ligands already.", "r²SCAN+rVV10": 5.35, "RPBE": 3.28, "rev-vdW-DF2": 4.49, "HSE06": 4.41}, {"member": "Cl", "note": "Bonds cut: 3 In–O, 1 Ga–Cl and 2 Zn–Cl. It had 2 of its 3 ligands, and took 1 from other atoms.", "r²SCAN+rVV10": 6.12, "RPBE": 3.47, "rev-vdW-DF2": 5.25, "HSE06": 4.87}], "agreement": {"margin": 0.03, "all methods": {"on_each_member's_sign": {"agree": 2, "disagree": 0}, "on_each_pair's_order": {"agree": 1, "disagree": 0}}, "RPBE against r²SCAN+rVV10": {"on_each_member's_sign": {"agree": 2, "disagree": 0}, "on_each_pair's_order": {"agree": 1, "disagree": 0}, "mean_difference": -2.36, "mean_absolute_difference_as_percent_of_the_mean_size": 41.2, "mean_absolute_difference_in_changes_between_members_as_percent_of_their_mean_size": 75.3}, "rev-vdW-DF2 against r²SCAN+rVV10": {"on_each_member's_sign": {"agree": 2, "disagree": 0}, "on_each_pair's_order": {"agree": 1, "disagree": 0}, "mean_difference": -0.865, "mean_absolute_difference_as_percent_of_the_mean_size": 15.1, "mean_absolute_difference_in_changes_between_members_as_percent_of_their_mean_size": 1.3}, "HSE06 against r²SCAN+rVV10": {"on_each_member's_sign": {"agree": 2, "disagree": 0}, "on_each_pair's_order": {"agree": 1, "disagree": 0}, "mean_difference": -1.09, "mean_absolute_difference_as_percent_of_the_mean_size": 19.1, "mean_absolute_difference_in_changes_between_members_as_percent_of_their_mean_size": 40.3}}}, {"quantity": "the energy to take off GaX₃(g), in eV", "methods_and_checks": ["r²SCAN+rVV10. Each value is one local removal from the lowest structure that a search found, with ligands from within 5 Å. What stays behind was only relaxed, so a value is an upper bound, and can jump by several eV between members with the atom that was within reach and how well its hole heals. All the methods share those structures, so their agreement doesn't make such a jump a trend in etching. None has been checked against a measurement. RPBE, rev-vdW-DF2 and HSE06 are single points on the r²SCAN+rVV10 structures and lattice, and of those only rev-vdW-DF2 has dispersion. The cell keeps the untreated lattice, so a modified layer can be strained. Energies have no zero-point, thermal or spin–orbit terms, and none is a barrier."], "members": [{"member": "F", "note": "Bonds cut: 3 Ga–O, 3 In–F, 1 Ga–F and 1 Zn–F. It had 1 of its 3 ligands, and took 2 from other atoms. With the rest in its lowest known form it would be 4.64 eV in r²SCAN+rVV10.", "r²SCAN+rVV10": 6.11, "RPBE": 3.64, "rev-vdW-DF2": 5.04, "HSE06": 5.04}, {"member": "Cl", "note": "Bonds cut: 3 Ga–O, 2 Zn–Cl and 1 Ga–Cl. It had 1 of its 3 ligands, and took 2 from other atoms.", "r²SCAN+rVV10": 4.81, "RPBE": 3.12, "rev-vdW-DF2": 4.25, "HSE06": 4.13}, {"member": "Br", "note": "Bonds cut: 3 Ga–O, 1 In–Br and 2 Ga–Br. It had 1 of its 3 ligands, and took 2 from other atoms.", "r²SCAN+rVV10": 4.87, "RPBE": 2.33, "rev-vdW-DF2": 4.05, "HSE06": 3.75}], "agreement": {"margin": 0.03, "all methods": {"on_each_member's_sign": {"agree": 3, "disagree": 0}, "on_each_pair's_order": {"agree": 2, "disagree": 1}}, "RPBE against r²SCAN+rVV10": {"on_each_member's_sign": {"agree": 3, "disagree": 0}, "on_each_pair's_order": {"agree": 2, "disagree": 1}, "mean_difference": -2.23, "mean_absolute_difference_as_percent_of_the_mean_size": 42.4, "mean_absolute_difference_in_changes_between_members_as_percent_of_their_mean_size": 65.4}, "rev-vdW-DF2 against r²SCAN+rVV10": {"on_each_member's_sign": {"agree": 3, "disagree": 0}, "on_each_pair's_order": {"agree": 2, "disagree": 1}, "mean_difference": -0.817, "mean_absolute_difference_as_percent_of_the_mean_size": 15.5, "mean_absolute_difference_in_changes_between_members_as_percent_of_their_mean_size": 39.2}, "HSE06 against r²SCAN+rVV10": {"on_each_member's_sign": {"agree": 3, "disagree": 0}, "on_each_pair's_order": {"agree": 2, "disagree": 1}, "mean_difference": -0.957, "mean_absolute_difference_as_percent_of_the_mean_size": 18.2, "mean_absolute_difference_in_changes_between_members_as_percent_of_their_mean_size": 33.8}}}, {"quantity": "the energy to take off ZnX₂(g), in eV", "methods_and_checks": ["r²SCAN+rVV10. Each value is one local removal from the lowest structure that a search found, with ligands from within 5 Å. What stays behind was only relaxed, so a value is an upper bound, and can jump by several eV between members with the atom that was within reach and how well its hole heals. All the methods share those structures, so their agreement doesn't make such a jump a trend in etching. None has been checked against a measurement. RPBE, rev-vdW-DF2 and HSE06 are single points on the r²SCAN+rVV10 structures and lattice, and of those only rev-vdW-DF2 has dispersion. The cell keeps the untreated lattice, so a modified layer can be strained. Energies have no zero-point, thermal or spin–orbit terms, and none is a barrier."], "members": [{"member": "F", "note": "Bonds cut: 2 Zn–O, 1 Zn–F and 1 Ga–F. It had 2 of its 2 ligands already. With the rest in its lowest known form it would be 4.30 eV in r²SCAN+rVV10.", "r²SCAN+rVV10": 4.74, "RPBE": 2.94, "rev-vdW-DF2": 3.91, "HSE06": 4.11}, {"member": "Cl", "note": "Bonds cut: 3 Zn–O, 1 In–Cl and 1 Zn–Cl. It had 1 of its 2 ligands, and took 1 from other atoms.", "r²SCAN+rVV10": 3.93, "RPBE": 1.44, "rev-vdW-DF2": 3.19, "HSE06": 2.76}, {"member": "Br", "note": "Bonds cut: 3 Zn–O, 2 Zn–Br and 1 In–Br. It had 2 of its 2 ligands already.", "r²SCAN+rVV10": 3.5, "RPBE": 0.54, "rev-vdW-DF2": 2.69, "HSE06": 1.99}], "agreement": {"margin": 0.03, "all methods": {"on_each_member's_sign": {"agree": 3, "disagree": 0}, "on_each_pair's_order": {"agree": 3, "disagree": 0}}, "RPBE against r²SCAN+rVV10": {"on_each_member's_sign": {"agree": 3, "disagree": 0}, "on_each_pair's_order": {"agree": 3, "disagree": 0}, "mean_difference": -2.42, "mean_absolute_difference_as_percent_of_the_mean_size": 59.6, "mean_absolute_difference_in_changes_between_members_as_percent_of_their_mean_size": 93.5}, "rev-vdW-DF2 against r²SCAN+rVV10": {"on_each_member's_sign": {"agree": 3, "disagree": 0}, "on_each_pair's_order": {"agree": 3, "disagree": 0}, "mean_difference": -0.793, "mean_absolute_difference_as_percent_of_the_mean_size": 19.6, "mean_absolute_difference_in_changes_between_members_as_percent_of_their_mean_size": 7.3}, "HSE06 against r²SCAN+rVV10": {"on_each_member's_sign": {"agree": 3, "disagree": 0}, "on_each_pair's_order": {"agree": 3, "disagree": 0}, "mean_difference": -1.1, "mean_absolute_difference_as_percent_of_the_mean_size": 27.2, "mean_absolute_difference_in_changes_between_members_as_percent_of_their_mean_size": 71.0}}}]}